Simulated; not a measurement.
{"formula": "Li3Ir2Ga3", "space_group": "R3m", "property": "orbital make-up of the electronic states", "method": {"name": "r²SCAN, with Löwdin's projections of the states", "program": "our DFT code", "known_error": "In our tests on 61 crystals, our DFT code and VASP agreed within 0.05 eV on a centre and 1 point on a share nine times in ten, but another choice of orbitals often changes a share by 10 to 60% of itself, and typically moves a centre by 0.1 eV, or by 0.3 for an early metal's d and 0.7 for a metal's p."}, "notes": ["Our DFT code projects the states on free atoms' orbitals, made orthogonal by Löwdin's method, and our own script averages over energy, so counts and shares are approximate.", "A shell's centre is the mean energy of the middle 80% of its filled states, over all its element's atoms, and its marks are the means around their 10% and 90% points. Its count includes its share of the bonds, so a formally empty shell has one too.", "Energies are from the Fermi level, and states are counted down to −12 eV, or −17 for Ga 4s and Ga 4p. A shell may have gaps between its marks, so its centre is a mean and needn't be a level. Weight in a distant band can pull a mark far out, and the centre too.", "Densities of states are of both spins, and are converged to about 5%, except beside narrow peaks and in dips. Those at the Fermi level are averaged over about 0.1 eV, so beside a steep edge they take in its tail.", "The rest of the states lies in shells that aren't named, such as most elements' outer s, or in no orbital, as between the atoms. Most metals' empty p shells aren't projected on, so their neighbours' counts and shares take in part of that weight.", "These states are calculated without spin–orbit coupling, which would split Ir 5d."], "values": {"filled_shells": {"Ir 5d": {"electrons_per_atom": 8.3, "centre_eV": -2.66, "lower_mark_eV": -4.6, "upper_mark_eV": -1.3}, "Ga 4s": {"electrons_per_atom": 1.2, "centre_eV": -7.08, "lower_mark_eV": -9.4, "upper_mark_eV": -3.1}, "Ga 4p": {"electrons_per_atom": 2.3, "centre_eV": -3.61, "lower_mark_eV": -7.3, "upper_mark_eV": -0.8}}, "states_at_the_fermi_level_per_eV_per_atom": 0.3, "mean_states_per_eV_per_atom_in_ranges_from_the_fermi_level": {"−1.5 to 0 eV": 0.32, "−0.3 to 0 eV": 0.33, "0 to 0.3 eV": 0.3, "0 to 1.5 eV": 0.29}, "shares_at_the_fermi_level_percent": {"Ga 4p": 43, "Ir 5d": 41, "Ga 4s": 5, "the rest": 11}, "states_at_the_fermi_level_per_eV_per_atom_of_its_element": {"Ir 5d": 0.48, "Ga 4s": 0.038, "Ga 4p": 0.35}}, "structure": {"cell": {"a": 4.236, "c": 20.843}, "sites": [["Li", "3a", 0, 0, 0], ["Li", "3a", 0, 0, 0.128], ["Li", "3a", 0, 0, 0.4993], ["Ir", "3a", 0, 0, 0.2544], ["Ir", "3a", 0, 0, 0.7455], ["Ga", "3a", 0, 0, 0.3795], ["Ga", "3a", 0, 0, 0.6224], ["Ga", "3a", 0, 0, 0.8697]], "relaxed_in": "r²SCAN", "starting_structure": "a guess, made by putting other elements into another crystal's structure, and relaxing or resizing it with learned potentials"}, "ground_state": {"method": "r²SCAN", "program": "our DFT code", "energy_above_hull_meV_per_atom": 0, "magnetic_order": "none"}, "notes_on_the_results": {"notes": ["Within 1.5 eV of the Fermi level the density of states, per eV and atom and averaged over about 0.1 eV, is highest (0.42) at the lower end of that range. Within 1.5 eV of the Fermi level it is lowest (0.26) at +0.65 eV."]}, "run_times": {"this_property": ["Our DFT code, r²SCAN single point with density of states (8 atoms, 10×10×10 k-mesh, 18×18×18 k-mesh for the density of states): 50 s on 16 vCPUs (Intel Xeon)."]}}